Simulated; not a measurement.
{"material": "P-6m2 MoC(11-20) on R32 Ga₇Te₁₀(01-12)", "family": "metals on semiconductors and insulators", "design": {"substrate": "Ga7Te10", "film": "MoC", "fit": 1}, "method": "One abrupt interface between two stoichiometric slabs in vacuum, at 0 K, with the film strained to the substrate. Indices are on the axes of each space group's standard setting. Each crystal was relaxed beforehand in r²SCAN+rVV10 in VASP. The learned potential PET-MAD ranked its faces and endings, and with D3 chose the arrangement, and but for magnetic metals and some other magnets set the film's thinning and inner displacements and each slab's far face, which DFT holds as they are. r²SCAN+rVV10 in our DFT code (PAW, 480 eV, dipole correction) relaxed up to 6 Å on each side of the interface, and the same atoms of each slab alone, for up to three pairs of endings. The values are those of the pair with the highest work of separation less the cost of its two cuts, which is the potential's less what the bare slabs gain in DFT. Band edges are those of the unstrained bulk crystals in HSE06, plus any spin–orbit shift from r²SCAN in VASP, lined up by the atoms' potentials in each slab's middle, and followed to the interface along any field there.", "check_against_measurements": {"summary": "The barriers were compared with published measurements on 249 pairs, whatever face was measured and with a pair's two barriers related by its measured gap, and were 0.45 eV off for electrons and 0.53 for holes (root mean square), with the largest misses on wide gaps. Their differences between two substrates under one metal beat predicting none, though for electrons only narrowly without the gaps of over 5 eV, but those between two metals on one substrate didn't: they were 0.44 eV off against 0.38, though 70% of those measured at 0.2 eV or more had the right sign. The works were compared with those of 62 pairs, mostly from liquid drops on ceramics or glass and then raised by 28% (the median by which the solid metals' calculated surface energies exceed their liquids' measured surface tensions), and were 0.76 J/m² too high on average, most of all on nitrides, SiC and diamond, and their differences were worse than predicting none (1.04 against 0.54 J/m²). The dipole is unchecked. Where two metals' barriers were calculated to differ by 0.65 eV or more, the measured difference was typically a third of that, so a ranking of metals is the calculation's, and may not hold in real contacts. The 25 electron barriers that were calculated at 0.6 eV or less, with 1.5 eV or more for holes, were 0.5 eV too low on average. About a fifth of the library was added after this comparison: most of its magnets, ordered alloys and semimetals, every crystal of over 24 atoms, and those with Pr, Nd or a noble gas. Eleven electron barriers with those metals, seven of them Cr's, were then 0.77 eV off, or 0.43 without Cr on BN, which was 2.2 eV too low. Three more were stopped unfinished.", "properties": {"electron barrier": {"bar": "missed, with an error in a change of substrate of 0.63 eV, against a bar of 0.40 and 1.31 for predicting no change", "least_change_taken_as_resolved": "0.65 eV"}, "hole barrier": {"bar": "missed, with an error in a change of substrate of 0.80 eV, against a bar of 0.40 and 1.71 for predicting no change", "least_change_taken_as_resolved": "0.8 eV"}}, "failed": {"a barrier's change between two metals on one substrate": "an error of 0.44 eV, against a bar of 0.40 and 0.38 for predicting no change", "work of separation": "an error in a change of 1.04 J/m², against a bar of 0.45 and 0.54 for predicting no change"}}, "known_limit": "Against measurements of liquid metals on crystals with a gap, this method's works of separation did worse than predicting no change. They are those of ideal, clean faces, and can be many times the measured ones, above all on diamond, SiC and nitrides.", "warnings": ["Only those faces of Ga₇Te₁₀ that have small cells were tried, so it may have one of lower energy.", "Nothing tests how far the two crystals would react in time, or whether this interface could be grown. Other faces, endings or oxygen contents can give very different values."], "caution": "Some of these results are doubtful; see the notes after them.", "substrate": {"formula": "Ga7Te10", "space_group": "R32", "lattice_lengths_A": [14.383, 14.383, 17.891], "face": "(01-12)", "cells_in_the_ending": 1, "outer_planes_before_relaxing": "Te, Ga₂Te at 0.7 Å, GaTe at 1.1 Å, Te₂ at 1.6 Å (the cut goes through a plane of Te₂, and leaves it partly filled, with Te)", "on_the_relaxed_bare_face": "each element's outermost atom lies at a depth of 0.0 Å for Te and 1.4 Å for Ga", "hse06_gap_eV": 1.49, "r2scan_rvv10_gap_without_spin_orbit_coupling_eV": 1.15, "spin_orbit_coupling_included": true, "bare_ionisation_energy_eV": 5.57, "bare_electron_affinity_eV": 4.08}, "film": {"formula": "MoC", "space_group": "P-6m2", "lattice_lengths_A": [2.909, 2.909, 2.82], "face": "(11-20)", "cells_in_the_ending": 1, "outer_planes_before_relaxing": "MoC, MoC at 1.5 Å, MoC at 2.9 Å", "on_the_relaxed_bare_face": "each element's outermost atom lies at a depth of 0.0 Å for Mo and 0.1 Å for C", "note": "The lattice lengths are the unstrained crystal's, and the bare levels the strained film's.", "bare_work_function_eV": 4.34}, "fit": "10 cells of MoC(11-20) on 1 of Ga₇Te₁₀(01-12), with [1-100] along [01-1-1], in 147.0 Å² and 296 atoms; the film is strained by +2.0% and +1.5% in the plane and −1.1% along its normal", "values": {"electron_barrier_eV": 0.76, "hole_barrier_eV": 0.73, "work_of_separation_J_per_m2": 1.77, "shortest_distance_across_A": 2.0, "interface_dipole_eV": -0.5}, "standard_errors": {"electron_barrier_eV": 0.07, "hole_barrier_eV": 0.07, "interface_dipole_eV": 0.07}, "definitions": {"electron_barrier_eV": "The substrate's conduction edge less the Fermi level.", "hole_barrier_eV": "The Fermi level less the substrate's valence edge.", "work_of_separation_J_per_m2": "The energy to part the interface into two relaxed slabs, with the film still strained.", "shortest_distance_across_A": "The shortest distance between an atom of the substrate and one of the film.", "interface_dipole_eV": "How far joining raises the film's levels against the substrate's, from where a common vacuum level puts them.", "standard_errors": "Rough allowances for tied endings, a field in a slab, charge in r²SCAN's bands or a semimetal's gap on the k-mesh. They aren't statistical, and leave out the method's own error."}, "search": ["the learned potential PET-MAD, with D3's dispersion, relaxed 32 placings, and has a work of separation of 1.69 J/m² for this one", "Ga₇Te₁₀ ends, before relaxing and in one cell of its face, in Te, Ga₂Te at 0.7 Å, GaTe at 1.1 Å, Te₂ at 1.6 Å (the cut goes through a plane of Te₂, and leaves it partly filled, with Te)", "MoC ends, before relaxing and in one cell of its face, in MoC, MoC at 1.5 Å, MoC at 2.9 Å"], "other_endings": [], "bonding": "shortest distance across 2.00 Å (C–Ga, the film's atom first); contacts within 1.17 times their covalent radii and 0.7 Å of both atoms' shortest: C–Ga 2.7 per nm² at 2.00–2.28 Å, C–Te 0.7 per nm² at 2.15 Å, Mo–Te 8.8 per nm² at 2.60–3.04 Å, Mo–Ga 2.7 per nm² at 2.65–2.73 Å", "structure": {"cell_A": [[10.224, 0.0, 0.0], [0.0, 14.383, 0.0], [0.0, 0.0, 53.76]], "symbols": "Te Ga Ga Te Ga Te Te Te Te Ga Te Te Te Ga Te Ga Ga Ga Ga Te Ga Te Te Te Ga Te Te Te Te Ga Te Ga Ga Te Te Ga Ga Te Ga Te Te Te Te Ga Te Te Te Ga Te Ga Ga Ga Ga Te Ga Te Te Te Ga Te Te Te Te Ga Te Ga Ga Te Te Ga Ga Te Ga Te Te Te Te Ga Te Te Te Ga Te Ga Ga Ga Ga Te Ga Te Te Te Ga Te Te Te Te Ga Te Ga Ga Te Te Ga Ga Te Ga Te Te Te Te Ga Te Te Te Ga Te Ga Ga Ga Ga Te Ga Te Te Te Ga Te Te Te Te Ga Te Ga Ga Te Mo C Mo C Mo C Mo C Mo C Mo C Mo C Mo C Mo C Mo C Mo C Mo C Mo C Mo C Mo C Mo C Mo C Mo C Mo C Mo C Mo C Mo C Mo C Mo C Mo C Mo C Mo C Mo C Mo C Mo C Mo C Mo C Mo C Mo C Mo C Mo C Mo C Mo C Mo C Mo C Mo C Mo C Mo C Mo C Mo C Mo C Mo C Mo C Mo C Mo C Mo C Mo C Mo C Mo C Mo C Mo C Mo C Mo C Mo C Mo C Mo C Mo C Mo C Mo C Mo C Mo C Mo C Mo C Mo C Mo C Mo C Mo C Mo C Mo C Mo C Mo C Mo C Mo C Mo C Mo C", "substrate_atoms": 136, "positions_from_the_learned_potential_A": [[0.3, 5.99, 7.16], [9.06, 10.29, 8.27], [4.65, 3.67, 8.05], [7.86, 12.61, 7.99], [9.47, 0.11, 8.84], [7.32, 8.45, 8.38], [8.71, 2.45, 8.4], [4.73, 0.68, 8.76], [1.29, 10.12, 8.66], [1.19, 7.51, 8.91], [3.77, 7.21, 9.5], [2.02, 3.57, 9.63], [4.52, 11.44, 10.13], [6.68, 1.88, 9.98], [1.13, 13.74, 10.44], [6.94, 12.2, 10.53], [2.99, 1.35, 10.62], [8.12, 8.37, 10.84], [3.73, 4.99, 10.97], [10.02, 6.6, 11.1], [4.26, 9.13, 11.26], [6.25, 4.32, 10.8], [8.83, 10.8, 11.78], [7.22, 0.08, 11.91], [9.83, 0.29, 12.45], [9.84, 2.92, 12.5], [6.19, 7.91, 12.61], [2.18, 9.57, 12.89], [3.7, 1.23, 13.12], [1.04, 7.19, 13.36], [3.05, 5.44, 13.52], [7.16, 10.14, 13.74], [1.98, 3.02, 13.75], [0.32, 13.11, 14.36], [5.43, 11.93, 14.36], [8.88, 3.02, 14.98], [3.7, 10.14, 14.99], [7.81, 5.44, 15.21], [9.82, 7.19, 15.37], [7.16, 1.23, 15.6], [8.68, 9.57, 15.83], [4.67, 7.91, 16.11], [1.01, 2.89, 16.23], [1.06, 0.24, 16.32], [3.67, 0.0, 16.81], [2.02, 10.77, 16.96], [4.48, 4.23, 17.35], [6.59, 9.16, 17.45], [0.92, 6.57, 17.61], [6.93, 4.98, 17.69], [2.8, 8.41, 17.95], [7.96, 1.22, 18.04], [3.83, 12.18, 18.3], [9.83, 13.76, 18.38], [4.17, 1.97, 18.55], [6.27, 11.42, 18.64], [8.73, 3.58, 19.03], [7.08, 7.19, 19.18], [9.69, 7.43, 19.68], [9.75, 10.08, 19.76], [6.09, 0.72, 19.88], [2.08, 2.37, 20.16], [3.6, 8.42, 20.39], [0.93, 0.0, 20.63], [2.95, 12.63, 20.78], [7.05, 2.95, 21.01], [1.88, 10.21, 21.02], [0.21, 5.92, 21.63], [5.32, 4.74, 21.63], [8.77, 10.21, 22.24], [3.6, 2.95, 22.25], [7.7, 12.63, 22.48], [9.72, 0.0, 22.63], [7.05, 8.42, 22.87], [8.57, 2.37, 23.1], [4.56, 0.72, 23.38], [0.9, 10.08, 23.5], [0.96, 7.43, 23.58], [3.57, 7.19, 24.08], [1.92, 3.58, 24.23], [4.37, 11.42, 24.62], [6.48, 1.97, 24.71], [0.82, 13.76, 24.87], [6.82, 12.18, 24.96], [2.69, 1.22, 25.22], [7.85, 8.41, 25.31], [3.72, 4.98, 25.57], [9.72, 6.57, 25.65], [4.06, 9.16, 25.81], [6.17, 4.23, 25.91], [8.62, 10.77, 26.3], [6.98, 0.0, 26.45], [9.59, 0.24, 26.94], [9.64, 2.89, 27.03], [5.98, 7.91, 27.15], [1.97, 9.57, 27.42], [3.49, 1.23, 27.65], [0.83, 7.19, 27.89], [2.84, 5.44, 28.05], [6.94, 10.14, 28.27], [1.77, 3.02, 28.28], [0.11, 13.11, 28.9], [5.22, 11.93, 28.9], [8.66, 3.02, 29.51], [3.49, 10.14, 29.52], [7.59, 5.44, 29.74], [9.61, 7.19, 29.9], [6.95, 1.23, 30.14], [8.47, 9.57, 30.37], [4.4, 7.86, 30.55], [0.79, 2.95, 30.77], [1.05, 0.3, 30.74], [3.7, 0.36, 31.08], [1.82, 10.89, 31.53], [4.24, 4.3, 31.46], [6.4, 8.9, 31.94], [0.42, 6.82, 32.31], [6.65, 4.91, 32.18], [2.43, 8.37, 32.33], [8.03, 0.96, 32.46], [4.18, 12.2, 31.55], [10.1, 13.85, 32.94], [4.07, 2.25, 32.98], [5.61, 10.98, 33.23], [8.06, 3.36, 33.85], [7.04, 7.0, 33.68], [9.44, 8.06, 35.65], [8.7, 10.74, 34.53], [6.72, 13.99, 34.34], [1.83, 2.51, 34.34], [3.62, 8.36, 34.7], [9.96, 0.65, 35.47], [3.27, 13.49, 34.63], [5.69, 2.07, 34.79], [1.23, 10.92, 34.69], [4.29, 5.05, 35.24], [10.0, 12.4, 46.6], [8.57, 13.83, 46.51], [2.44, 12.4, 45.29], [0.76, 13.83, 45.29], [10.09, 12.4, 43.83], [8.38, 13.84, 43.83], [2.42, 12.4, 42.41], [0.72, 13.84, 42.4], [10.09, 12.4, 40.96], [8.38, 13.84, 40.96], [2.43, 12.41, 39.56], [0.74, 13.83, 39.56], [10.1, 12.4, 38.11], [8.44, 13.81, 38.1], [7.48, 12.37, 36.66], [0.8, 13.84, 36.82], [4.88, 12.4, 46.6], [3.46, 13.83, 46.51], [7.55, 12.4, 45.29], [5.87, 13.83, 45.29], [4.98, 12.4, 43.83], [3.27, 13.84, 43.83], [7.53, 12.4, 42.41], [5.83, 13.84, 42.4], [4.98, 12.4, 40.95], [3.28, 13.85, 40.97], [7.54, 12.4, 39.52], [5.83, 13.84, 39.57], [4.99, 12.4, 38.11], [3.3, 13.86, 38.06], [2.35, 12.38, 36.79], [6.07, 13.84, 37.08], [10.0, 0.9, 46.6], [8.57, 2.33, 46.51], [2.44, 0.9, 45.29], [0.76, 2.33, 45.29], [10.09, 0.9, 43.83], [8.38, 2.33, 43.83], [2.42, 0.9, 42.41], [0.72, 2.33, 42.4], [10.08, 0.9, 40.96], [8.38, 2.33, 40.96], [2.43, 0.9, 39.52], [0.72, 2.35, 39.55], [10.09, 0.89, 38.16], [8.39, 2.35, 38.05], [7.55, 0.86, 36.72], [0.78, 2.31, 36.89], [4.88, 0.9, 46.6], [3.46, 2.33, 46.51], [7.55, 0.9, 45.29], [5.87, 2.33, 45.29], [4.98, 0.9, 43.83], [3.27, 2.33, 43.83], [7.53, 0.9, 42.41], [5.83, 2.33, 42.4], [4.97, 0.9, 40.95], [3.27, 2.34, 40.95], [7.53, 0.9, 39.53], [5.82, 2.34, 39.51], [4.98, 0.9, 38.09], [3.27, 2.32, 38.02], [2.3, 0.87, 36.63], [5.96, 2.3, 36.76], [10.0, 3.77, 46.6], [8.57, 5.2, 46.51], [2.44, 3.77, 45.29], [0.76, 5.2, 45.29], [10.09, 3.77, 43.83], [8.38, 5.21, 43.83], [2.42, 3.77, 42.41], [0.72, 5.21, 42.4], [10.08, 3.77, 40.94], [8.39, 5.21, 40.94], [2.42, 3.77, 39.53], [0.71, 5.21, 39.54], [10.09, 3.77, 38.06], [8.37, 5.21, 38.0], [7.49, 3.75, 36.65], [0.93, 5.21, 36.88], [4.88, 3.77, 46.6], [3.46, 5.2, 46.51], [7.55, 3.77, 45.29], [5.87, 5.2, 45.29], [4.98, 3.77, 43.83], [3.27, 5.21, 43.83], [7.53, 3.77, 42.41], [5.83, 5.21, 42.4], [4.97, 3.77, 40.93], [3.27, 5.21, 40.95], [7.53, 3.78, 39.51], [5.84, 5.2, 39.51], [4.98, 3.76, 38.06], [3.31, 5.22, 38.12], [2.32, 3.79, 36.7], [5.88, 5.19, 36.72], [10.0, 6.65, 46.6], [8.57, 8.08, 46.51], [2.44, 6.65, 45.29], [0.76, 8.08, 45.29], [10.09, 6.65, 43.83], [8.38, 8.08, 43.83], [2.42, 6.65, 42.41], [0.72, 8.09, 42.4], [10.09, 6.65, 40.94], [8.39, 8.08, 40.95], [2.43, 6.65, 39.52], [0.73, 8.06, 39.52], [10.12, 6.62, 38.05], [8.43, 8.07, 38.08], [7.44, 6.69, 36.62], [0.85, 8.1, 36.75], [4.88, 6.65, 46.6], [3.46, 8.08, 46.51], [7.55, 6.65, 45.29], [5.87, 8.08, 45.29], [4.98, 6.65, 43.83], [3.27, 8.08, 43.83], [7.53, 6.65, 42.41], [5.83, 8.09, 42.4], [4.98, 6.64, 40.94], [3.28, 8.08, 40.96], [7.54, 6.64, 39.5], [5.84, 8.08, 39.55], [4.99, 6.66, 38.1], [3.31, 8.06, 38.06], [2.44, 6.63, 36.66], [6.04, 8.09, 36.93], [10.0, 9.53, 46.6], [8.57, 10.96, 46.51], [2.44, 9.52, 45.29], [0.76, 10.96, 45.29], [10.09, 9.53, 43.83], [8.38, 10.96, 43.83], [2.42, 9.53, 42.41], [0.72, 10.96, 42.4], [10.09, 9.52, 40.95], [8.39, 10.96, 40.96], [2.43, 9.52, 39.54], [0.74, 10.97, 39.57], [10.11, 9.52, 38.11], [8.44, 10.97, 38.07], [7.47, 9.54, 36.72], [0.83, 10.96, 36.89], [4.88, 9.53, 46.6], [3.46, 10.96, 46.51], [7.55, 9.52, 45.29], [5.87, 10.96, 45.29], [4.98, 9.53, 43.83], [3.27, 10.96, 43.83], [7.53, 9.53, 42.41], [5.83, 10.96, 42.4], [4.98, 9.52, 40.95], [3.28, 10.95, 40.97], [7.55, 9.52, 39.53], [5.83, 10.96, 39.55], [5.0, 9.53, 38.08], [3.3, 10.95, 38.09], [2.37, 9.56, 36.73], [6.01, 11.0, 36.91]], "relaxed_positions_A": [[0.3, 5.99, 7.16], [9.06, 10.29, 8.27], [4.65, 3.67, 8.05], [7.86, 12.61, 7.99], [9.47, 0.11, 8.84], [7.32, 8.45, 8.38], [8.71, 2.45, 8.4], [4.73, 0.68, 8.76], [1.29, 10.12, 8.66], [1.19, 7.51, 8.91], [3.77, 7.21, 9.5], [2.02, 3.57, 9.63], [4.52, 11.44, 10.13], [6.68, 1.88, 9.98], [1.13, 13.74, 10.44], [6.94, 12.2, 10.53], [2.99, 1.35, 10.62], [8.12, 8.37, 10.84], [3.73, 4.99, 10.97], [10.02, 6.6, 11.1], [4.26, 9.13, 11.26], [6.25, 4.32, 10.8], [8.83, 10.8, 11.78], [7.22, 0.08, 11.91], [9.83, 0.29, 12.45], [9.84, 2.92, 12.5], [6.19, 7.91, 12.61], [2.18, 9.57, 12.89], [3.7, 1.23, 13.12], [1.04, 7.19, 13.36], [3.05, 5.44, 13.52], [7.16, 10.14, 13.74], [1.98, 3.02, 13.75], [0.32, 13.11, 14.36], [5.43, 11.93, 14.36], [8.88, 3.02, 14.98], [3.7, 10.14, 14.99], [7.81, 5.44, 15.21], [9.82, 7.19, 15.37], [7.16, 1.23, 15.6], [8.68, 9.57, 15.83], [4.67, 7.91, 16.11], [1.01, 2.89, 16.23], [1.06, 0.24, 16.32], [3.67, 0.0, 16.81], [2.02, 10.77, 16.96], [4.48, 4.23, 17.35], [6.59, 9.16, 17.45], [0.92, 6.57, 17.61], [6.93, 4.98, 17.69], [2.8, 8.41, 17.95], [7.96, 1.22, 18.04], [3.83, 12.18, 18.3], [9.83, 13.76, 18.38], [4.17, 1.97, 18.55], [6.27, 11.42, 18.64], [8.73, 3.58, 19.03], [7.08, 7.19, 19.18], [9.69, 7.43, 19.68], [9.75, 10.08, 19.76], [6.09, 0.72, 19.88], [2.08, 2.37, 20.16], [3.6, 8.42, 20.39], [0.93, 0.0, 20.63], [2.95, 12.63, 20.78], [7.05, 2.95, 21.01], [1.88, 10.21, 21.02], [0.21, 5.92, 21.63], [5.32, 4.74, 21.63], [8.77, 10.21, 22.24], [3.6, 2.95, 22.25], [7.7, 12.63, 22.48], [9.72, 0.0, 22.63], [7.05, 8.42, 22.87], [8.57, 2.37, 23.1], [4.56, 0.72, 23.38], [0.9, 10.08, 23.5], [0.96, 7.43, 23.58], [3.57, 7.19, 24.08], [1.92, 3.58, 24.23], [4.37, 11.42, 24.62], [6.48, 1.97, 24.71], [0.82, 13.76, 24.87], [6.82, 12.18, 24.96], [2.69, 1.22, 25.22], [7.85, 8.41, 25.31], [3.72, 4.98, 25.57], [9.72, 6.57, 25.65], [4.06, 9.16, 25.81], [6.17, 4.23, 25.91], [8.62, 10.77, 26.3], [6.98, 0.0, 26.45], [9.59, 0.24, 26.94], [9.64, 2.89, 27.03], [5.98, 7.91, 27.15], [1.97, 9.57, 27.42], [3.49, 1.23, 27.65], [0.83, 7.19, 27.89], [2.84, 5.44, 28.05], [6.94, 10.14, 28.27], [1.77, 3.02, 28.28], [0.11, 13.11, 28.9], [5.22, 11.93, 28.9], [8.66, 3.02, 29.51], [3.49, 10.14, 29.52], [7.59, 5.44, 29.74], [9.61, 7.19, 29.9], [6.95, 1.23, 30.14], [8.47, 9.57, 30.37], [4.38, 7.87, 30.58], [0.79, 2.97, 30.76], [1.04, 0.33, 30.73], [3.69, 0.33, 31.12], [1.81, 10.87, 31.45], [4.2, 4.32, 31.53], [6.43, 8.86, 31.94], [0.4, 6.88, 32.42], [6.65, 4.86, 32.16], [2.45, 8.41, 32.41], [7.91, 0.91, 32.51], [4.17, 12.17, 31.6], [10.0, 13.79, 32.87], [3.94, 2.24, 33.05], [5.7, 10.95, 33.24], [8.02, 3.31, 33.85], [7.0, 6.95, 33.68], [9.44, 8.03, 35.53], [8.77, 10.82, 34.61], [6.5, 14.01, 34.43], [1.65, 2.48, 34.39], [3.67, 8.47, 34.75], [9.83, 0.47, 35.42], [3.13, 13.31, 34.55], [5.6, 2.21, 34.85], [1.31, 11.08, 34.68], [4.28, 5.06, 35.28], [9.92, 12.46, 46.63], [8.49, 13.89, 46.53], [2.36, 12.46, 45.32], [0.68, 13.89, 45.32], [10.01, 12.46, 43.85], [8.3, 13.89, 43.85], [2.34, 12.46, 42.44], [0.64, 13.89, 42.43], [10.01, 12.46, 40.99], [8.31, 13.89, 40.99], [2.35, 12.46, 39.59], [0.66, 13.9, 39.57], [10.03, 12.46, 38.12], [8.34, 13.87, 38.1], [7.46, 12.42, 36.67], [0.77, 13.91, 36.83], [4.81, 12.46, 46.63], [3.38, 13.89, 46.53], [7.47, 12.46, 45.32], [5.79, 13.89, 45.32], [4.9, 12.46, 43.85], [3.19, 13.89, 43.85], [7.45, 12.46, 42.44], [5.76, 13.89, 42.43], [4.9, 12.46, 40.99], [3.21, 13.9, 41.01], [7.46, 12.46, 39.55], [5.76, 13.9, 39.57], [4.93, 12.45, 38.1], [3.21, 13.92, 38.12], [2.33, 12.38, 36.85], [5.99, 13.91, 37.01], [9.92, 0.95, 46.63], [8.49, 2.38, 46.53], [2.36, 0.95, 45.32], [0.68, 2.38, 45.32], [10.01, 0.95, 43.85], [8.3, 2.39, 43.85], [2.34, 0.95, 42.44], [0.64, 2.39, 42.43], [10.01, 0.95, 40.99], [8.31, 2.39, 40.99], [2.36, 0.95, 39.55], [0.64, 2.4, 39.58], [10.02, 0.96, 38.15], [8.32, 2.39, 38.12], [7.49, 0.93, 36.75], [0.79, 2.38, 36.98], [4.81, 0.95, 46.63], [3.38, 2.38, 46.53], [7.47, 0.95, 45.32], [5.79, 2.38, 45.32], [4.9, 0.95, 43.85], [3.19, 2.39, 43.85], [7.45, 0.95, 42.44], [5.76, 2.39, 42.43], [4.9, 0.95, 40.98], [3.21, 2.39, 40.99], [7.45, 0.95, 39.56], [5.76, 2.4, 39.54], [4.91, 0.94, 38.1], [3.2, 2.38, 38.08], [2.28, 0.92, 36.69], [5.91, 2.38, 36.82], [9.92, 3.83, 46.63], [8.49, 5.26, 46.53], [2.36, 3.83, 45.32], [0.68, 5.26, 45.32], [10.01, 3.83, 43.85], [8.3, 5.26, 43.85], [2.34, 3.83, 42.44], [0.64, 5.26, 42.43], [10.01, 3.83, 40.98], [8.31, 5.27, 40.99], [2.35, 3.83, 39.55], [0.64, 5.26, 39.55], [10.01, 3.83, 38.11], [8.29, 5.27, 38.05], [7.45, 3.79, 36.69], [0.84, 5.3, 36.85], [4.81, 3.83, 46.63], [3.38, 5.26, 46.53], [7.47, 3.83, 45.32], [5.79, 5.26, 45.32], [4.9, 3.83, 43.85], [3.19, 5.26, 43.85], [7.45, 3.83, 42.44], [5.76, 5.26, 42.43], [4.9, 3.83, 40.98], [3.2, 5.26, 40.99], [7.45, 3.83, 39.54], [5.76, 5.27, 39.54], [4.91, 3.83, 38.08], [3.23, 5.28, 38.15], [2.25, 3.87, 36.73], [5.86, 5.25, 36.73], [9.92, 6.7, 46.63], [8.49, 8.13, 46.53], [2.36, 6.7, 45.32], [0.68, 8.14, 45.32], [10.01, 6.7, 43.85], [8.3, 8.14, 43.85], [2.34, 6.7, 42.44], [0.64, 8.14, 42.43], [10.01, 6.7, 40.98], [8.31, 8.14, 40.99], [2.36, 6.71, 39.54], [0.65, 8.14, 39.54], [10.02, 6.68, 38.08], [8.33, 8.14, 38.1], [7.4, 6.78, 36.67], [0.79, 8.16, 36.76], [4.81, 6.7, 46.63], [3.38, 8.13, 46.53], [7.47, 6.7, 45.32], [5.79, 8.14, 45.32], [4.9, 6.7, 43.85], [3.19, 8.14, 43.85], [7.45, 6.7, 42.44], [5.76, 8.14, 42.43], [4.9, 6.7, 40.98], [3.21, 8.14, 41.0], [7.47, 6.7, 39.54], [5.76, 8.14, 39.55], [4.92, 6.72, 38.11], [3.24, 8.14, 38.11], [2.36, 6.67, 36.71], [5.95, 8.15, 36.87], [9.92, 9.58, 46.63], [8.49, 11.01, 46.53], [2.36, 9.58, 45.32], [0.68, 11.01, 45.32], [10.01, 9.58, 43.85], [8.3, 11.02, 43.85], [2.34, 9.58, 42.44], [0.64, 11.02, 42.43], [10.01, 9.58, 40.98], [8.31, 11.02, 41.0], [2.36, 9.57, 39.57], [0.65, 11.02, 39.57], [10.03, 9.58, 38.12], [8.35, 11.04, 38.12], [7.43, 9.59, 36.76], [0.8, 11.03, 36.9], [4.81, 9.58, 46.63], [3.38, 11.01, 46.53], [7.47, 9.58, 45.32], [5.79, 11.01, 45.32], [4.9, 9.58, 43.85], [3.19, 11.02, 43.85], [7.45, 9.58, 42.44], [5.76, 11.02, 42.43], [4.9, 9.58, 40.99], [3.21, 11.01, 41.01], [7.46, 9.58, 39.56], [5.77, 11.02, 39.56], [4.93, 9.59, 38.1], [3.23, 11.0, 38.17], [2.3, 9.62, 36.76], [5.96, 11.05, 36.9]], "largest_force_eV_per_A": 0.114}, "notes_on_the_results": {"warnings": ["The slab of Ga₇Te₁₀ carries a field, by which its levels are put 0.43 eV lower at the interface than in its middle. The values are less sure for that.", "Alone, the slab of Ga₇Te₁₀ has states deep in its gap, as a face that isn't fully reconstructed does. Its bare levels, the dipole and the work may therefore be far from a real surface's, and so may the line-up where the crystals hardly bond.", "The joined cell has rearranged, moving an atom of Ga in Ga₇Te₁₀ by 1.6 Å, and another search could end elsewhere.", "The crystals have begun to react or mix, and the values include that. These atoms have lost at least half of their shortest bonds to their own crystal, and are bonded to the other: 1 Te of Ga₇Te₁₀ (from Ga to Mo)."]}, "run_times": ["structure search with the learned potential PET-MAD and D3 (296 atoms): 821 s on 16 vCPUs (AMD EPYC).", "r²SCAN+rVV10 potentials and edges of a bulk crystal in our DFT code (34 atoms): 32 s on 16 vCPUs (Intel Xeon).", "HSE06 band edges of a bulk crystal in our DFT code (34 atoms): 57 s on 60 vCPUs (AMD EPYC).", "r²SCAN+rVV10 relaxation of a slab in our DFT code, 4 runs (136 to 296 atoms): 105 to 4,166 s each on 16 vCPUs (AMD EPYC).", "r²SCAN+rVV10 single point of a slab in our DFT code (296 atoms): 607 s on 60 vCPUs (Intel Xeon).", "r²SCAN+rVV10 single point of a slab in our DFT code, 2 runs (136 to 160 atoms): 48 to 276 s each on 16 vCPUs (AMD EPYC)."]}